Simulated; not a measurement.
{"material": "F-43m SiGe(110) on P-4m2 Ga₂AsP(100) [zincblende (110)]", "family": "junctions of semiconductors and insulators", "design": {"substrate": "Ga2AsP", "film": "SiGe", "fit": 1}, "method": "One abrupt interface between two stoichiometric slabs in vacuum, at 0 K, with the film strained to the substrate. Indices are on the axes of each space group's standard setting. Each crystal was relaxed beforehand in r²SCAN+rVV10 in VASP. The learned potential PET-MAD ranked its faces and endings, and with D3 chose the arrangement, and but for magnetic metals and some other magnets set the film's thinning and inner displacements and each slab's far face, which DFT holds as they are. r²SCAN+rVV10 in our DFT code (PAW, 480 eV, dipole correction) relaxed up to 6 Å on each side of the interface, and the same atoms of each slab alone, for up to three pairs of endings. The values are those of the pair with the highest work of separation less the cost of its two cuts, which is the potential's less what the bare slabs gain in DFT. Band edges are those of the unstrained bulk crystals in HSE06, plus any spin–orbit shift from r²SCAN in VASP, lined up by the atoms' potentials in each slab's middle, and followed to the interface along any field there.", "check_against_measurements": {"summary": "The valence offsets were compared with published measurements on 103 pairs, whatever face was measured, and the conduction offsets on 40, many of them derived from measured gaps. They were 0.91 and 0.93 eV off (root mean square). Half of the valence offsets were within 0.38 eV, but 19 missed by over 1 eV, and the worst by 3.9 eV. Sorted afterwards, those with a face that is said to be made neutral by a partly filled plane, or with a warning of a field, did no better than predicting no change, and those with a gap of over 6 eV were about 1.2 eV off. The work and the dipole are unchecked. About a fifth of the library was added after this comparison: most of its magnets, ordered alloys and semimetals, every crystal of over 24 atoms, and those with Pr, Nd or a noble gas.", "properties": {"valence offset": {"bar": "missed, with a mean error in a change of 0.92 eV, against a bar of 0.35 and 1.76 for predicting no change", "least_change_taken_as_resolved": "0.95 eV"}, "conduction offset": {"bar": "missed, with a mean error in a change of 0.70 eV, against a bar of 0.35 and 1.42 for predicting no change", "least_change_taken_as_resolved": "0.95 eV"}}}, "known_limit": "Our DFT code often warns that a k-mesh, which is shifted off Γ, lacks the crystal's symmetry. For 107 bulk crystals with that warning, the HSE06 gaps were within 0.1 eV of VASP's. Its effect on the slabs is untested.", "warnings": ["Under this face, Ga₂AsP's ordered cell has planes with unlike shares of As and P, where a random alloy's are alike. So its bare levels and the values belong to this ordering and ending, and needn't be the alloy's.", "Ga₂AsP is a small ordered cell, which stands for a crystal whose mixed atoms are usually disordered. Its gap and band edges may differ from a random one's by a few tenths of an eV.", "Nothing tests how far the two crystals would react in time, or whether this interface could be grown. Other faces, endings or oxygen contents can give very different values."], "caution": "Some of these results are doubtful; see the notes after them.", "substrate": {"formula": "Ga2AsP", "space_group": "P-4m2", "lattice_lengths_A": [3.912, 3.912, 5.561], "face": "(100)", "cells_in_the_ending": 1, "outer_planes_before_relaxing": "GaP, GaAs at 2.0 Å", "on_the_relaxed_bare_face": "each element's outermost atom lies at a depth of 0.0 Å for P, 0.5 Å for Ga and 2.1 Å for As", "hse06_gap_eV": 1.76, "r2scan_rvv10_gap_without_spin_orbit_coupling_eV": 1.45, "spin_orbit_coupling_included": true, "bare_ionisation_energy_eV": 5.4, "bare_electron_affinity_eV": 3.64}, "film": {"formula": "SiGe", "space_group": "F-43m", "lattice_lengths_A": [5.53, 5.53, 5.53], "face": "(110)", "cells_in_the_ending": 1, "outer_planes_before_relaxing": "SiGe, SiGe at 2.0 Å", "on_the_relaxed_bare_face": "each element's outermost atom lies at a depth of 0.0 Å for Ge and 0.8 Å for Si", "note": "The lattice lengths are the unstrained crystal's, and the bare levels the strained film's.", "hse06_gap_eV": 1.01, "r2scan_rvv10_gap_without_spin_orbit_coupling_eV": 0.72, "spin_orbit_coupling_included": true, "bare_ionisation_energy_eV": 5.11, "bare_electron_affinity_eV": 4.1}, "fit": "1 cell of SiGe(110) on 1 of Ga₂AsP(100), with [1-10] along [010], in 21.8 Å² and 50 atoms; the film is strained by +0.5% and +0.0% in the plane and −0.2% along its normal", "values": {"valence_offset_eV": 0.46, "conduction_offset_eV": -0.29, "work_of_separation_J_per_m2": 2.55, "shortest_distance_across_A": 2.29, "interface_dipole_eV": 0.17, "alignment": "straddling (type I), with the lower conduction edge in SiGe and the higher valence edge in SiGe"}, "standard_errors": {}, "definitions": {"valence_offset_eV": "The film's valence edge less the substrate's.", "conduction_offset_eV": "The film's conduction edge less the substrate's.", "work_of_separation_J_per_m2": "The energy to part the interface into two relaxed slabs, with the film still strained.", "shortest_distance_across_A": "The shortest distance between an atom of the substrate and one of the film.", "interface_dipole_eV": "How far joining raises the film's levels against the substrate's, from where a common vacuum level puts them."}, "search": ["the learned potential PET-MAD, with D3's dispersion, relaxed 32 placings of 2 pairs of endings, and has a work of separation of 2.51 J/m² for this one", "Ga₂AsP ends, before relaxing and in one cell of its face, in GaP, GaAs at 2.0 Å", "SiGe ends, before relaxing and in one cell of its face, in SiGe, SiGe at 2.0 Å", "Ga₂AsP's indices are on its ordered cell's axes, and its (100) is the (110) face of its parent zincblende", "the far face of SiGe, away from the interface, is capped with hydrogen, which the count of atoms includes"], "other_endings": ["in the same DFT with Ga₂AsP ending in GaAs, GaP at 2.0 Å, which ranks 0.18 J/m² behind: valence offset +0.49 eV, conduction offset −0.26 eV, dipole +0.21 eV and work of separation 2.36 J/m², with a bare ionisation energy of 5.39 eV for Ga₂AsP and Si–As nearest across (its joined cell's furthest atom, of Ga, moved 0.07 Å; less sure, for states deep in a bare slab's gap)"], "bonding": "shortest distance across 2.29 Å (Si–P, the film's atom first); contacts within 1.17 times their covalent radii and 0.7 Å of both atoms' shortest: Si–P 4.6 per nm² at 2.29 Å, Ge–Ga 4.6 per nm² at 2.43 Å", "structure": {"cell_A": [[3.912, 0.0, 0.0], [0.0, 5.561, 0.0], [0.0, 0.0, 60.48]], "symbols": "Ga As Ga P Ga As Ga P Ga As Ga P Ga As Ga P Ga As Ga P Ga As Ga P Ge Si Ge Si Ge Si Ge Si Ge Si Ge Si Ge Si Ge Si Ge Si Ge Si Ge Si Ge Si H H", "substrate_atoms": 24, "positions_from_the_learned_potential_A": [[1.96, 4.55, 7.79], [0.0, 0.17, 7.05], [0.01, 1.43, 9.17], [1.96, 2.78, 9.32], [1.96, 4.15, 11.27], [0.0, 0.04, 11.21], [0.0, 1.44, 13.2], [1.96, 2.78, 13.2], [1.96, 4.12, 15.15], [0.0, 0.0, 15.15], [0.0, 1.44, 17.11], [1.96, 2.78, 17.11], [1.96, 4.12, 19.07], [0.0, 0.0, 19.07], [0.0, 1.44, 21.02], [1.96, 2.78, 21.02], [1.96, 4.12, 22.98], [0.0, 0.0, 22.98], [3.91, 1.43, 24.92], [1.95, 2.77, 24.94], [1.95, 4.13, 26.87], [3.91, 0.0, 26.88], [3.9, 1.36, 28.89], [1.95, 2.74, 28.83], [1.95, 2.52, 52.17], [3.91, 1.17, 52.19], [3.9, 5.32, 50.26], [1.95, 3.94, 50.26], [1.95, 2.55, 48.31], [3.9, 1.16, 48.31], [3.9, 5.33, 46.36], [1.94, 3.94, 46.36], [1.94, 2.55, 44.41], [3.9, 1.16, 44.41], [3.9, 5.33, 42.46], [1.94, 3.94, 42.46], [1.94, 2.55, 40.5], [3.9, 1.16, 40.51], [3.9, 5.33, 38.55], [1.94, 3.94, 38.55], [1.94, 2.55, 36.6], [3.9, 1.16, 36.6], [3.9, 5.33, 34.66], [1.94, 3.94, 34.63], [1.95, 2.55, 32.67], [3.9, 1.15, 32.72], [3.9, 5.37, 30.76], [1.95, 3.99, 30.72], [1.95, 3.4, 53.43], [3.91, 0.3, 53.4]], "relaxed_positions_A": [[1.96, 4.55, 7.79], [0.0, 0.17, 7.05], [0.01, 1.43, 9.17], [1.96, 2.78, 9.32], [1.96, 4.15, 11.27], [0.0, 0.04, 11.21], [0.0, 1.44, 13.2], [1.96, 2.78, 13.2], [1.96, 4.12, 15.15], [0.0, 0.0, 15.15], [0.0, 1.44, 17.11], [1.96, 2.78, 17.11], [1.96, 4.12, 19.07], [0.0, 0.0, 19.07], [0.0, 1.44, 21.02], [1.96, 2.78, 21.02], [1.96, 4.12, 22.98], [0.0, 0.0, 22.98], [3.91, 1.44, 24.93], [1.95, 2.78, 24.94], [1.95, 4.13, 26.89], [3.91, 0.0, 26.89], [3.91, 1.37, 28.9], [1.95, 2.74, 28.83], [1.95, 2.53, 52.19], [3.91, 1.17, 52.21], [3.91, 5.33, 50.28], [1.95, 3.95, 50.28], [1.95, 2.56, 48.33], [3.91, 1.17, 48.34], [3.9, 5.34, 46.38], [1.95, 3.95, 46.38], [1.95, 2.56, 44.43], [3.9, 1.17, 44.43], [3.9, 5.34, 42.48], [1.95, 3.95, 42.48], [1.95, 2.56, 40.53], [3.9, 1.17, 40.53], [3.9, 5.34, 38.57], [1.95, 3.95, 38.57], [1.95, 2.56, 36.62], [3.9, 1.17, 36.62], [3.9, 5.34, 34.68], [1.95, 3.95, 34.65], [1.95, 2.55, 32.69], [3.9, 1.16, 32.74], [3.9, 5.38, 30.77], [1.95, 3.99, 30.75], [1.95, 3.41, 53.45], [3.91, 0.31, 53.42]], "largest_force_eV_per_A": 0.027}, "notes_on_the_results": {"warnings": ["Alone, the slab of SiGe has states deep in its gap, as a face that isn't fully reconstructed does. Its bare levels, the dipole and the work may therefore be far from a real surface's, and so may the line-up where the crystals hardly bond."]}, "run_times": ["structure search with the learned potential PET-MAD and D3 (50 atoms): 121 s on 16 vCPUs (AMD EPYC).", "r²SCAN+rVV10 potentials and edges of a bulk crystal in our DFT code, 2 runs (2 to 4 atoms): 3 to 7 s each on 16 vCPUs (AMD EPYC, Intel Xeon).", "HSE06 band edges of a bulk crystal in our DFT code, 2 runs (2 to 4 atoms): 4 to 6 s each on 16 vCPUs (AMD EPYC).", "r²SCAN+rVV10 relaxation of a slab in our DFT code, 5 runs (24 to 50 atoms): 16 to 156 s each on 16 vCPUs (AMD EPYC, Intel Xeon).", "r²SCAN+rVV10 single point of a slab in our DFT code, 5 runs (24 to 50 atoms): 14 to 41 s each on 16 vCPUs (AMD EPYC)."]}